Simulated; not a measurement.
{"formula": "Hf10AuSn7", "space_group": "P-31m", "property": "orbital make-up of the electronic states", "method": {"name": "r²SCAN, with Löwdin's projections of the states", "program": "our DFT code", "known_error": "In our tests on 61 crystals, our DFT code and VASP agreed within 0.05 eV on a centre and 1 point on a share nine times in ten, but another choice of orbitals often changes a share by 10 to 60% of itself, and typically moves a centre by 0.1 eV, or by 0.3 for an early metal's d and 0.7 for a metal's p."}, "notes": ["Our DFT code projects the states on free atoms' orbitals, made orthogonal by Löwdin's method, and our own script averages over energy, so counts and shares are approximate.", "A shell's centre is the mean energy of the middle 80% of its filled states, over all its element's atoms, and its marks are the means around their 10% and 90% points. Its count includes its share of the bonds, so a formally empty shell has one too.", "Energies are from the Fermi level, and states are counted down to −12 eV, or −17 for Hf 5d, Sn 5s and Sn 5p. A shell may have gaps between its marks, so its centre is a mean and needn't be a level. Weight in a distant band can pull a mark far out, and the centre too.", "Densities of states are of both spins, and are converged to about 5%, except beside narrow peaks and in dips. Those at the Fermi level are averaged over about 0.1 eV, so beside a steep edge they take in its tail.", "The rest of the states lies in shells that aren't named, such as most elements' outer s, or in no orbital, as between the atoms. Most metals' empty p shells aren't projected on, so their neighbours' counts and shares take in part of that weight.", "These states are calculated without spin–orbit coupling, which would split Au 5d, Hf 5d and Sn 5p."], "values": {"filled_shells": {"Hf 5d": {"electrons_per_atom": 3.2, "centre_eV": -1.97, "lower_mark_eV": -6.1, "upper_mark_eV": -0.3}, "Au 5d": {"electrons_per_atom": 9.5, "centre_eV": -5.57, "lower_mark_eV": -6.1, "upper_mark_eV": -3.7}, "Sn 5s": {"electrons_per_atom": 1.3, "centre_eV": -8.02, "lower_mark_eV": -9.6, "upper_mark_eV": -4.4}, "Sn 5p": {"electrons_per_atom": 3.0, "centre_eV": -2.98, "lower_mark_eV": -6.0, "upper_mark_eV": -1.1}}, "states_at_the_fermi_level_per_eV_per_atom": 0.55, "mean_states_per_eV_per_atom_in_ranges_from_the_fermi_level": {"−1.5 to 0 eV": 0.74, "−0.3 to 0 eV": 0.52, "0 to 0.3 eV": 0.51, "0 to 1.5 eV": 0.44}, "shares_at_the_fermi_level_percent": {"Hf 5d": 82, "Sn 5p": 9, "Au 5d": 1, "Sn 5s": 1, "the rest": 8}, "states_at_the_fermi_level_per_eV_per_atom_of_its_element": {"Hf 5d": 0.8, "Au 5d": 0.1, "Sn 5s": 0.012, "Sn 5p": 0.12}}, "structure": {"cell": {"a": 8.688, "c": 5.868}, "sites": [["Hf", "2c", "1/3", "2/3", 0], ["Hf", "2d", "1/3", "2/3", 0.5], ["Hf", "6k", 0.2788, 0, 0.248], ["Au", "1a", 0, 0, 0], ["Sn", "1b", 0, 0, 0.5], ["Sn", "6k", 0.3852, 0, 0.7496]], "relaxed_in": "r²SCAN", "starting_structure": "a guess, made by putting other elements into another crystal's structure, and relaxing or resizing it with learned potentials"}, "ground_state": {"method": "r²SCAN", "program": "our DFT code", "energy_above_hull_meV_per_atom": 0, "magnetic_order": "none"}, "notes_on_the_results": {"notes": ["Within 1.5 eV of the Fermi level the density of states, per eV and atom and averaged over about 0.1 eV, is highest (0.99) at −0.45 eV. Within 1.5 eV of the Fermi level it is lowest (0.27) at +0.65 eV."]}, "run_times": {"this_property": ["Our DFT code, r²SCAN single point with density of states (18 atoms, 150 k-points, 891-point k-mesh for the density of states): 3.2 min on 16 vCPUs (Intel Xeon)."]}}